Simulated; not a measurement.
{"title": "Ordered monolayers of R–COOH (R = phenyl) on bare GaN(10-10)", "method": "Plane-wave PAW DFT in VASP 6.6.1, at 0 K with no vibrations. rev-vdW-DF2 relaxed the structures, and r²SCAN+rVV10, optB88-vdW and BEEF-vdW are single points on those. The three vdW-DFs use VASP's recommended PAW datasets at 500 eV, and r²SCAN+rVV10 harder ones at 600 eV. The single points have real-space projectors, a dipole correction and on a metal a finer mesh of k-points than the relaxations. Smearing is Gaussian, of 0.15 eV on a metal and otherwise 0.03, and energies are extrapolated to none. At each density, rigid molecules with extended chains were packed from random starts, the learned potential PET-MAD-S with D3 relaxed and varied the best of those, and DFT relaxed the lowest few. The free molecule is the lowest of up to four conformers, with its chain extended. A second search on the potential began from the lowest arrangements of the heads and their protons that it had found with ethyl tails.", "known_errors": "This kind of calculation missed our marks against measured monolayers, each of which was compared at its measured density, or else at the one with the lowest energy per molecule. For 33 layers the change of work function was off by 0.5 to 0.6 eV (69 to 87%, by the functional), mostly too negative, which is about as poor as guessing one value. Only 8 of those were measured from a clean face, and there rev-vdW-DF2 was off by 0.4 eV (56%). The tilts of 22 were off by 23° (109%), mostly too large. The thicknesses of 13 were off by 18%, and the densities of 18 by 19%, both mostly too small. The energies are unchecked. A second, harder search of 55 random layers found a packing over 0.1 eV lower for 3 of them, by up to 0.3 eV (16%). It moved their changes of work function, which depend strongly on the packing, by about 0.14 eV (12%) on average, and by up to 1.6 eV. Finer k-points moved 16 layers' energies by at most 0.02 eV (0.3% on average). The layer is a perfect crystal with at most three molecules in its cell, on a flat face. So small a cell can space the heads unevenly, which overstates a layer's crowding. A real layer has disordered chains, domains and pinholes, and may rebuild the face, as thiolates do on Cu, Ag and Au by binding adatoms. The search started from the stated form of the head, with acidic protons free to move, so another form may be lower. No barrier to forming the layer, or to its falling apart, was calculated. The energies leave out the entropy that a gas loses on binding, and any solvent, so they don't by themselves say which density forms. ", "face": {"name": "bare GaN(10-10)", "made": "The slab was cut from the bulk crystal, with 4 bilayers and a bare, relaxed back. The lowest 2 are held. It keeps the lattice constants of r²SCAN+rVV10, and was relaxed again in each layer's own cell."}, "molecule": {"formula": "C₇H₆O₂", "smiles": "OC(=O)c1ccccc1", "R": "phenyl"}, "equation": "R–COOH → RCOO* + H*", "notation": "* marks what is on the face, and a negative energy is downhill from the clean face and the gas. The H* is on one of the face's anions. A tilt is from the face's normal, and the thickness runs from the clean face's highest atom to each molecule's highest, both other than H, and is averaged over the cell's molecules. The change of work function is that of the vacuum level over the face, against that under the slab. It leaves out band bending.", "layers": [{"molecules_per_nm²": 4.06, "area_per_molecule_Å²": 24.7, "molecules_in_the_cell": 2, "k_points": "2×3", "energy_of_the_equation_per_molecule_eV": {"rev-vdW-DF2": -3.41, "r²SCAN+rVV10": -3.72, "optB88-vdW": -3.68, "BEEF-vdW": -3.12}, "energy_per_area_in_rev-vdW-DF2_eV_per_nm²": -13.8, "change_of_work_function_eV": {"rev-vdW-DF2": -1.29, "r²SCAN+rVV10": -1.26, "optB88-vdW": -1.29, "BEEF-vdW": -1.17}, "tilt_of_each_tail_degrees": [40, 22], "thickness_Å": 6.0, "each_molecule's_bonds_to_the_face_Å": ["O–Ga 1.95, O–Ga 2.00", "O–Ga 1.92"], "packings_relaxed_with_the_potential": 445, "DFT's_other_packings_above_it_eV_per_molecule": [0.02, 0.24]}, {"molecules_per_nm²": 3.04, "area_per_molecule_Å²": 32.9, "molecules_in_the_cell": 1, "k_points": "3×3", "energy_of_the_equation_per_molecule_eV": {"rev-vdW-DF2": -3.7, "r²SCAN+rVV10": -4.04, "optB88-vdW": -3.96, "BEEF-vdW": -3.44}, "energy_per_area_in_rev-vdW-DF2_eV_per_nm²": -11.3, "change_of_work_function_eV": {"rev-vdW-DF2": -1.42, "r²SCAN+rVV10": -1.4, "optB88-vdW": -1.42, "BEEF-vdW": -1.34}, "tilt_of_each_tail_degrees": [49], "thickness_Å": 5.1, "each_molecule's_bonds_to_the_face_Å": ["O–Ga 1.97, O–Ga 2.02"], "packings_relaxed_with_the_potential": 194, "DFT's_other_packings_above_it_eV_per_molecule": [0.01, 0.05]}, {"molecules_per_nm²": 2.43, "area_per_molecule_Å²": 41.1, "molecules_in_the_cell": 2, "k_points": "1×3", "energy_of_the_equation_per_molecule_eV": {"rev-vdW-DF2": -3.66, "r²SCAN+rVV10": -4.01, "optB88-vdW": -3.9, "BEEF-vdW": -3.39}, "energy_per_area_in_rev-vdW-DF2_eV_per_nm²": -8.9, "change_of_work_function_eV": {"rev-vdW-DF2": -1.33, "r²SCAN+rVV10": -1.31, "optB88-vdW": -1.33, "BEEF-vdW": -1.25}, "tilt_of_each_tail_degrees": [52, 46], "thickness_Å": 5.0, "each_molecule's_bonds_to_the_face_Å": ["O–Ga 1.96, O–Ga 2.01", "O–Ga 1.96, O–Ga 2.02"], "packings_relaxed_with_the_potential": 418, "DFT's_other_packings_above_it_eV_per_molecule": [0.02, 0.08, 0.09]}], "between_the_densities": {"molecules_per_nm²_with_the_lowest_energy_per_molecule": {"rev-vdW-DF2": 3.04, "r²SCAN+rVV10": 3.04, "optB88-vdW": 3.04, "BEEF-vdW": 3.04}, "one_density_is_within_0.05_eV_of_the_lowest_in_every_method": true, "energy_of_each_added_molecule_eV": {"from 2.43 to 3.04 per nm²": {"rev-vdW-DF2": -3.9, "r²SCAN+rVV10": -4.2, "optB88-vdW": -4.2, "BEEF-vdW": -3.6}, "from 3.04 to 4.06 per nm²": {"rev-vdW-DF2": -2.5, "r²SCAN+rVV10": -2.7, "optB88-vdW": -2.8, "BEEF-vdW": -2.2}}, "note": "An added molecule's energy is a small difference between two layers, which magnifies their errors several times."}, "structure_of_one_layer": {"molecules_per_nm²": 4.06, "cell_Å": [[-8.053, 1.516, 0.0], [-0.323, -6.063, 0.0], [0.0, 0.0, 36.0]], "atoms_Å": ["Ga -1.47 -0.62 1.25 held", "N -2.65 -5.10 1.00 held", "Ga -1.55 -3.80 1.80 held", "N -2.48 -2.09 1.88 held", "Ga -0.33 -6.04 3.78 held", "N -1.26 -4.34 3.73 held", "Ga -8.21 -1.52 4.62 held", "N -1.09 -1.32 4.65 held", "Ga -6.98 -3.78 6.51", "N -7.92 -2.07 6.51", "Ga -1.56 -3.79 7.44", "N -2.48 -2.07 7.42", "Ga -8.06 1.52 9.28", "N -1.26 -4.36 9.33", "Ga -0.16 -3.03 10.20", "N -3.88 -2.82 10.21", "Ga -7.06 -3.65 1.25 held", "N -7.91 -2.07 1.00 held", "Ga -6.81 -0.77 1.80 held", "N -7.74 0.94 1.88 held", "Ga -5.59 -3.01 3.78 held", "N -6.52 -1.31 3.73 held", "Ga -5.42 -0.00 4.62 held", "N -6.68 -4.35 4.65 held", "Ga -4.19 -2.27 6.52", "N -5.13 -0.55 6.49", "Ga -6.81 -0.76 7.43", "N -7.75 0.96 7.44", "Ga -5.53 -3.00 9.33", "N -6.50 -1.30 9.32", "Ga -5.39 0.03 10.16", "N -1.10 -1.34 10.14", "Ga -4.27 -2.13 1.25 held", "N -5.12 -0.56 1.00 held", "Ga -4.02 0.75 1.80 held", "N -5.27 -3.61 1.88 held", "Ga -2.80 -1.50 3.78 held", "N -3.73 0.21 3.73 held", "Ga -2.95 -4.55 4.62 held", "N -3.88 -2.83 4.65 held", "Ga -1.40 -0.75 6.51", "N -2.65 -5.10 6.49", "Ga -4.35 -5.29 7.39", "N -5.30 -3.58 7.44", "Ga -2.85 -1.55 9.29", "N -3.72 0.20 9.22", "Ga -3.03 -4.48 10.14", "N -6.67 -4.36 10.17", "O -2.63 0.66 11.92", "C -3.50 -0.16 12.38", "O -4.70 -0.31 11.95", "C -3.10 -1.02 13.52", "C -2.11 -0.60 14.42", "C -1.76 -1.42 15.49", "C -2.37 -2.67 15.65", "C -3.35 -3.10 14.74", "C -3.72 -2.27 13.68", "H -1.62 0.36 14.26", "H -0.99 -1.10 16.20", "H -2.08 -3.31 16.48", "H -3.82 -4.07 14.86", "H -4.46 -2.59 12.95", "O -7.47 0.00 12.52", "C -7.49 -1.20 12.82", "O -7.87 -2.15 11.98", "C -7.07 -1.67 14.17", "C -6.40 -0.76 15.01", "C -6.02 -1.13 16.29", "C -6.32 -2.41 16.76", "C -6.97 -3.33 15.93", "C -7.33 -2.97 14.63", "H -6.18 0.23 14.61", "H -5.48 -0.43 16.93", "H -6.03 -2.71 17.77", "H -7.19 -4.33 16.29", "H -7.81 -3.69 13.96", "H -1.20 -1.04 11.12", "H -6.85 -4.08 11.15"]}, "run_times": ["rev-vdW-DF2 relaxation of a molecule in VASP, with the learned potential PET-MAD-S choosing the steps (15 atoms): 346 s on 32 vCPUs (AMD EPYC).", "single points of a molecule in VASP, in rev-vdW-DF2, optB88-vdW, BEEF-vdW (15 atoms): 244 s on 32 vCPUs (AMD EPYC).", "single points of a molecule in VASP, in r²SCAN+rVV10 (15 atoms): 182 s on 32 vCPUs (AMD EPYC).", "search over packings with the learned potential PET-MAD-S and D3, 12 runs (70 to 110 atoms): 389 to 1,302 s each on 32 vCPUs (AMD EPYC, Intel Xeon).", "rev-vdW-DF2 relaxation in VASP, with the learned potential PET-MAD-S choosing the steps, 10 runs (78 to 110 atoms): 361 to 1,985 s each on 32 vCPUs (AMD EPYC, Intel Xeon).", "rev-vdW-DF2 relaxation in VASP, with the learned potential PET-MAD-S choosing the steps, 9 runs (32 to 48 atoms): 347 to 1,303 s each on 16 vCPUs (AMD EPYC, Intel Xeon).", "single points in VASP, in rev-vdW-DF2, optB88-vdW, BEEF-vdW, 3 runs (78 to 110 atoms): 578 to 2,061 s each on 32 vCPUs (AMD EPYC).", "single points in VASP, in r²SCAN+rVV10, 6 runs (32 to 110 atoms): 1,098 to 5,159 s each on 32 vCPUs (AMD EPYC, Intel Xeon).", "single points in VASP, in rev-vdW-DF2, with spin, 2 runs (78 to 110 atoms): 419 to 1,173 s each on 32 vCPUs (AMD EPYC).", "single points in VASP, in rev-vdW-DF2, optB88-vdW, BEEF-vdW, 3 runs (32 to 48 atoms): 539 to 1,157 s each on 16 vCPUs (AMD EPYC).", "search over packings with the learned potential PET-MAD-S and D3, 6 runs (43 to 47 atoms): 148 to 412 s each on 16 vCPUs (AMD EPYC, Intel Xeon).", "single points in VASP, in rev-vdW-DF2, with spin (47 atoms): 545 s on 16 vCPUs (AMD EPYC)."]}